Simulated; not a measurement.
{"formula": "Ac2GeBr2", "space_group": "R-3m", "property": "orbital make-up of the electronic states", "method": {"name": "r²SCAN+rVV10, with Löwdin's projections of the states", "program": "our DFT code", "known_error": "In our tests on 61 crystals, our DFT code and VASP agreed within 0.05 eV on a centre and 1 point on a share nine times in ten, but another choice of orbitals often changes a share by 10 to 60% of itself, and typically moves a centre by 0.1 eV, or by 0.3 for an early metal's d and 0.7 for a metal's p."}, "notes": ["Our DFT code projects the states on free atoms' orbitals, made orthogonal by Löwdin's method, and our own script averages over energy, so counts and shares are approximate.", "A shell's centre is the mean energy of the middle 80% of its filled states, over all its element's atoms, and its marks are the means around their 10% and 90% points. Its count includes its share of the bonds, so a formally empty shell has one too.", "Energies are from the valence-band top, and states are counted down to −12 eV, or −17 for Ac 6d, Ge 4s, Ge 4p and Br 4p. A shell may have gaps between its marks, so its centre is a mean and needn't be a level. Weight in a distant band can pull a mark far out, and the centre too.", "The shares of the highest filled and the lowest empty state are means over any states that are degenerate with them. Those within 0.3 eV can differ, since a flatter band nearby can outweigh that state.", "The rest of the states lies in shells that aren't named, such as most elements' outer s, or in no orbital, as between the atoms. Most metals' empty p shells aren't projected on, so their neighbours' counts and shares take in part of that weight.", "The d shell of Ac is wide enough to take in part of the neighbours' states, so its weight in the filled states can be too high.", "The f shell of Ac is empty in the free atom, so its count is mixed in from other states, and its weight in the filled states depends much on the projection.", "r²SCAN puts the empty f levels of Ac too low, so their share of the lowest empty states can be too high.", "These states are calculated without spin–orbit coupling, which would split Br 4p."], "caution": "The crystal's structure or ground state is in some doubt; see the notes after the results.", "values": {"filled_shells": {"Ac 6d": {"electrons_per_atom": 1.8, "centre_eV": null, "lower_mark_eV": null, "upper_mark_eV": -0.2}, "Ac 5f": {"electrons_per_atom": 0.3, "centre_eV": -2.29, "lower_mark_eV": -5.8, "upper_mark_eV": -0.1}, "Ge 4s": {"electrons_per_atom": 1.3, "centre_eV": -6.83, "lower_mark_eV": -8.0, "upper_mark_eV": -6.1}, "Ge 4p": {"electrons_per_atom": 3.2, "centre_eV": -0.57, "lower_mark_eV": -4.0, "upper_mark_eV": -0.1}, "Br 4p": {"electrons_per_atom": 5.3, "centre_eV": -4.01, "lower_mark_eV": -4.5, "upper_mark_eV": -3.5}}, "shares_within_0.3_eV_of_the_valence_band_top_percent": {"Ge 4p": 51, "Ac 6d": 37, "Ac 5f": 7, "Br 4p": 2, "the rest": 3}, "shares_within_0.3_eV_of_the_conduction_band_bottom_percent": {"Ac 6d": 88, "Br 4p": 5, "Ac 5f": 3, "Ge 4p": 2, "the rest": 2}, "shares_of_the_highest_filled_state_percent": {"Ge 4p": 53, "Ac 6d": 31, "Ac 5f": 9, "Br 4p": 4, "the rest": 3}, "shares_of_the_lowest_empty_state_percent": {"Ac 6d": 93, "Br 4p": 4, "Ac 5f": 1, "the rest": 2}}, "structure": {"cell": {"a": 4.602, "c": 30.03}, "sites": [["Ac", "6c", 0, 0, 0.3915], ["Ge", "3a", 0, 0, 0], ["Br", "6c", 0, 0, 0.2153]], "relaxed_in": "r²SCAN+rVV10", "starting_structure": "a guess, made by putting other elements into a structure that a learned potential had relaxed, and scaling its cell"}, "ground_state": {"method": "r²SCAN+rVV10", "program": "our DFT code", "energy_above_hull_meV_per_atom": 6, "magnetic_order": "none"}, "notes_on_the_results": {"notes": ["Part of Ac 6d lies far down, among the s bands, which pull its lower mark down to −10.4 eV, and can pull its centre too, which comes out at −2.51 eV, so neither is given as a value.", "The remaining notes are on the crystal's structure and ground state.", "The crystal lies 6 meV per atom above another structure of this formula, one built by analogy with a form of Gd₂GeBr₂, in space group P-3m1.", "At its size, the gap in r²SCAN+rVV10 is typically 20 to 40% too narrow, by our tests, and can be under half the real one."]}, "run_times": {"this_property": ["Our DFT code, r²SCAN+rVV10 single point with density of states (5 atoms, 8×8×8 k-mesh, 14×14×14 k-mesh for the density of states): 28 s on 16 vCPUs (Intel Xeon)."]}}